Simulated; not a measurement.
{"film": "amorphous In–Ga–Zn oxide (In:Ga:Zn = 5:1:3)", "defect": "an oxygen vacancy", "series": "Oxygen vacancies in amorphous In–Ga–Zn oxide (In:Ga:Zn = 5:1:3), from site to site", "method": "Plane-wave PAW DFT in our DFT code, at the one k-point (¼, ¼, ¼) and at the film's own fixed lattice. r²SCAN found the structures, with the middle of a smooth cutoff at 330 eV in the searches and then at 540 eV. HSE06, DD-PBE0 and HISS are single points at those structures, at 510 eV. DD-PBE0 has 1/ε∞ = 0.255 of exact exchange, by the film's calculated ε∞, and HISS is a double range-separated hybrid. An even number of electrons was relaxed without spin, and then tested for a lower magnetic state in r²SCAN, but in the hybrids only at saddles with a narrow gap. \"HSE06, relaxed\" is no single point, but has each structure converged again in HSE06. At each charge DFT relaxed starting structures about the site, and for a full shell that stayed there a learned potential proposed more. The lowest form at the site was taken, which needn't be the lowest in the cell. Where hops were searched, it then settled, step by step, into any lower minimum that it reaches with its electrons kept, either over less than 0.2 eV or, if that minimum is no hop away, by a way no higher than its lowest hop. Values are for the settled form unless they say otherwise. A vacancy lies at that O site of the perfect film which is left over when all O are matched to those by the least movement, so it can move while trapped electrons stay on some of the same metals. An ionised one often settles at another site, and its main level then includes that move. Annealing, which wasn't done, would let an ionised one find lower sites and the glass close up further about it, and so raise its levels. A hop moves an O or H by over 1.5 Å to another site, or changes what an H is bonded to. It keeps any trapped electrons at every minimum and saddle on its way, and in r²SCAN has a barrier back of at least 0.15 eV. Its barrier is r²SCAN's highest saddle over the start, with no zero-point energy or correction for images. Where it has several, those within 0.1 eV of that one were tested too, and some lower ones, as where its prefactor is large. Its rate adds the waiting time over any of them that lengthens the wait by a quarter or more in some method. An untested one may still be the slowest. A rate is along that one way, and counts no time in any minimum but the start. A hop's end may fall further. A single hop may be undone, so these aren't the activation energies of diffusion. Climbing-image nudged elastic bands (NEBs) ran towards the likeliest neighbouring minima. A saddle was sought at each hump, and any that converged was relaxed down both sides, until saddles, or NEBs with no hump, joined the two ends, or a few rounds had run. The lowest hops found are given, with each sort of end in turn. Rates are from harmonic transition-state theory with quantum modes and no thermal expansion, times Skodje and Truhlar's tunnelling factor for a parabolic barrier. A prefactor is one saddle's rate divided by exp(−barrier/kT), so it includes the zero-point energy, which the barrier leaves out. Every method's rate has r²SCAN's prefactor, in which any other mode within 15 cm⁻¹ of zero counts as 15. The modes are the whole cell's, at the lower cutoff. Structures and charges are r²SCAN's. In, Ga and Zn count as bonded to O within 2.65, 2.35 and 2.5 Å, and to H within 2.45, 2.2 and 2.25. A bond to O is broken or made if it passes that by 0.15 Å on both sides. Coordinates are in Å from the O, the vacant site, the H or the middle of two H.", "film's_making": "The film is modelled by 6 cubic, periodic and stoichiometric cells of 168 atoms, with no surface and no hydrogen of their own. A learned potential cooled each from a melt, at 10 K/ps from 1,900 to 700 K, at no pressure. 2 more of this film's cells were dropped for beginning to crystallise. r²SCAN relaxed the cells to zero pressure, though a cube keeps a shear stress of about 1 GPa, and aged them: it put a vacancy (neutral, and +2) or a proton at each O, or a hydride beside each metal atom, relaxed, undid that and relaxed again, and kept any form that was over 0.04 eV lower with no O–O or metal–metal bond. A wider search can still find lower ones. A sputtered or ALD film isn't made so, and its structure may differ.", "known_errors": "At 34 sites r²SCAN's search was repeated with twice the effort and another seed. Of their 50 lowest barriers, 37 stayed within 0.05 eV. The rest moved by a median of 24%, and three several-fold, mostly as the defect began in another form. At the full cutoff and with opposite finite differences, 12 hops' r²SCAN prefactors moved by 0.08 of a decade (root mean square; 20%), but the harmonic approximation itself wasn't tested. Converged again in cells eight times as large, in r²SCAN at the lower cutoff, 61 barriers moved by 0.10 eV (root mean square; 12% of their mean), and most where the defect rearranges the film widely. Nine more had saddles whose filled level lay over r²SCAN's conduction edge or within 0.3 eV of it, and at least four of those ionised. Even with their electrons kept at the defect, the nine fell by 25% on average (17% in HSE06 at those structures), and two by over 75%. At the same structures, 31 r²SCAN barriers differed in VASP by 0.05 eV (root mean square; 6%). Against the RPA at the same structures, 36 barriers of defects with H were on average 12% lower in r²SCAN, and 7 to 8% in HSE06 and DD-PBE0, while HISS's scattered by 12%. For 24 of bare vacancies, the root mean square difference was 5% in HSE06 and DD-PBE0, 10% in r²SCAN and 14% in HISS. ", "lab_check": "We found no measured barrier or rate that is known to be this defect's, so these values are unchecked. Models of films' anneals and transistors' drift that were built on like calculations have missed their tests against measurements.", "cell": {"atoms": "In40 Ga8 Zn24 O96", "side_Å": 13.02, "film's_density_g/cm³": 6.31}, "site": "cell 4, site 110 (In3Zn), an O that was chosen at random, apart from its cell's others", "charges": [{"charge": "+2", "start": {"vacant_O_site_in_the_perfect_film": {"its_metals_(and_how_many_O_each_has)": "Zn at 2.10 Å (4 O), In at 2.10 Å (5 O), In at 2.12 Å (5 O), In at 2.33 Å (6 O)", "Bader_charge_e": -1.31, "electron's_potential_energy_over_the_mean_at_O_eV": -0.1}}, "search": "13 relaxations at neighbouring places, 30 NEBs and 30 saddles", "hops": [{"hop": "the vacancy moves", "saddles_on_the_way": 2, "film's_change": {"furthest_move": "O by 3.07 Å", "move_over_0.5_Å": "4 O, 1 Ga, 2 Zn and 1 In", "bonds_broken": "2 In–O, 2 Ga–O and 3 Zn–O", "bonds_made": "2 In–O, 2 Ga–O and 4 Zn–O"}, "saddle": {"its_unstable_mode_moves_most": "O", "moving_O's_metals": "In at 2.06 Å (5 O), In at 2.07 Å (5 O), In at 2.12 Å (5 O)", "atoms_within_3.5_Å_of_the_moving_O_xyz": "O 0.00 0.00 0.00; In -1.98 -0.02 0.59; In 0.81 -0.64 -1.79; In 0.91 0.46 1.86; O -0.95 1.45 1.93; O 2.36 0.61 -1.14; O -1.35 -1.78 1.54; O -0.66 -2.26 -1.42; Ga -0.32 -2.85 0.36; Zn -0.54 2.94 0.75; O 2.76 -0.50 1.73; O 0.05 0.40 -3.36", "imaginary_wavenumber_cm⁻¹": 75}, "end": {"metals_about_the_emptied_site": "In4"}, "end_over_the_start_eV": {"r²SCAN": -0.84, "HSE06": -0.93, "DD-PBE0": -0.94, "HISS": -1.11, "HSE06, relaxed": -0.9}, "barrier_eV": {"r²SCAN": 1.1, "HSE06": 1.12, "DD-PBE0": 1.12, "HISS": 1.1, "HSE06, relaxed": 1.14}, "barrier's_range_across_methods": {"eV": 0.04, "percent_of_their_mean": 3}, "zero-point_change_eV": 0.03, "rates": {"100 °C": {"prefactor_THz": 0.07, "log10_of_the_rate_per_second": {"r²SCAN": -4.0, "HSE06": -4.3, "DD-PBE0": -4.3, "HISS": -4.0, "HSE06, relaxed": -4.5}, "range_in_decades": 0.5}, "250 °C": {"prefactor_THz": 0.078, "log10_of_the_rate_per_second": {"r²SCAN": 0.3, "HSE06": 0.1, "DD-PBE0": 0.1, "HISS": 0.3, "HSE06, relaxed": -0.1}, "range_in_decades": 0.4}, "400 °C": {"prefactor_THz": 0.082, "log10_of_the_rate_per_second": {"r²SCAN": 2.7, "HSE06": 2.5, "DD-PBE0": 2.5, "HISS": 2.7, "HSE06, relaxed": 2.4}, "range_in_decades": 0.3}}}, {"hop": "the vacancy moves", "saddles_on_the_way": 8, "at_the_highest": "a rearrangement on the way", "film's_change": {"furthest_move": "O by 2.22 Å", "move_over_0.5_Å": "14 O, 8 In and 2 Zn", "bonds_broken": "8 In–O, 1 Ga–O and 4 Zn–O", "bonds_made": "7 In–O, 2 Ga–O and 4 Zn–O"}, "saddle": {"its_unstable_mode_moves_most": "O", "moving_O's_metals": "Ga at 1.89 Å (6 O), In at 2.07 Å (5 O), In at 2.15 Å (5 O)", "atoms_within_3.5_Å_of_the_moving_O_xyz": "O 0.00 0.00 0.00; Ga -0.82 -1.70 0.08; In 0.03 0.53 -2.00; In 0.26 1.46 1.55; O -1.68 -0.91 -1.78; O -2.18 -0.71 1.33; O 1.43 1.97 -1.20; O 2.19 0.68 1.65; O 0.46 -2.37 1.49; In -2.84 0.96 0.38; O -1.56 2.42 1.17; In 3.00 0.76 -0.39; O 0.18 -3.01 -1.35; In 2.26 -1.38 2.06; O 3.12 -1.30 0.02", "imaginary_wavenumber_cm⁻¹": 66}, "end": {"metals_about_the_emptied_site": "In3Zn"}, "end_over_the_start_eV": {"r²SCAN": 0.24, "HSE06": 0.19, "DD-PBE0": 0.18, "HISS": 0.13, "HSE06, relaxed": 0.22}, "barrier_eV": {"r²SCAN": 1.19, "HSE06": 1.31, "DD-PBE0": 1.32, "HISS": 1.48}, "barrier's_range_across_methods": {"eV": 0.29, "percent_of_their_mean": 22}, "zero-point_change_eV": -0.04, "rates": {"100 °C": {"prefactor_THz": 26.0, "log10_of_the_rate_per_second": {"r²SCAN": -2.7, "HSE06": -4.2, "DD-PBE0": -4.4, "HISS": -6.5}, "range_in_decades": 3.9}, "250 °C": {"prefactor_THz": 23.0, "log10_of_the_rate_per_second": {"r²SCAN": 1.9, "HSE06": 0.8, "DD-PBE0": 0.7, "HISS": -0.9}, "range_in_decades": 2.8}, "400 °C": {"prefactor_THz": 22.0, "log10_of_the_rate_per_second": {"r²SCAN": 4.4, "HSE06": 3.6, "DD-PBE0": 3.5, "HISS": 2.3}, "range_in_decades": 2.1}}, "notes": ["At the saddle, a run in relaxed HSE06 failed."]}, {"hop": "the vacancy moves", "saddles_on_the_way": 8, "film's_change": {"furthest_move": "O by 2.76 Å", "move_over_0.5_Å": "13 O, 7 In and 2 Zn", "bonds_broken": "13 In–O, 1 Ga–O and 4 Zn–O", "bonds_made": "10 In–O, 1 Ga–O and 5 Zn–O"}, "saddle": {"its_unstable_mode_moves_most": "O", "moving_O's_metals": "In at 2.10 Å (5 O), In at 2.10 Å (5 O), In at 2.23 Å (5 O)", "atoms_within_3.5_Å_of_the_moving_O_xyz": "O 0.00 0.00 0.00; In 2.00 -0.20 -0.62; In -0.62 0.29 1.99; In -1.59 -1.36 -0.77; O -2.24 -0.87 1.18; O -1.42 0.08 -2.32; In -0.33 1.98 -1.91; O 1.44 1.00 -2.21; O 2.50 -0.79 1.30; O 0.57 -1.00 3.09; Ga 1.54 -2.33 1.96", "imaginary_wavenumber_cm⁻¹": 69}, "end": {"metals_about_the_emptied_site": "In3Ga"}, "end_over_the_start_eV": {"r²SCAN": 0.92, "HSE06": 0.76, "DD-PBE0": 0.75, "HISS": 0.56, "HSE06, relaxed": 0.79}, "barrier_eV": {"r²SCAN": 1.35, "HSE06": 1.27, "DD-PBE0": 1.26, "HISS": 1.17, "HSE06, relaxed": 1.3}, "barrier's_range_across_methods": {"eV": 0.18, "percent_of_their_mean": 14}, "zero-point_change_eV": 0.07, "other_saddles_that_slow_it": [{"over_r²SCAN's_highest_eV": {"r²SCAN": -0.16, "HSE06": 0.04, "DD-PBE0": 0.06, "HISS": 0.31}, "imaginary_wavenumber_cm⁻¹": 66, "zero-point_change_eV": -0.04, "prefactor_THz": {"100 °C": 26.0, "250 °C": 23.0, "400 °C": 22.0}}], "rates": {"100 °C": {"prefactor_THz": 0.01, "log10_of_the_rate_per_second": {"r²SCAN": -8.2, "HSE06": -7.1, "DD-PBE0": -7.0, "HISS": -6.6, "HSE06, relaxed": -7.6}, "range_in_decades": 1.6}, "250 °C": {"prefactor_THz": 0.014, "log10_of_the_rate_per_second": {"r²SCAN": -2.9, "HSE06": -2.1, "DD-PBE0": -2.0, "HISS": -1.3, "HSE06, relaxed": -2.4}, "range_in_decades": 1.5}, "400 °C": {"prefactor_THz": 0.015, "log10_of_the_rate_per_second": {"r²SCAN": 0.1, "HSE06": 0.7, "DD-PBE0": 0.7, "HISS": 1.4, "HSE06, relaxed": 0.4}, "range_in_decades": 1.3}}, "notes": ["Its rates count the other saddle given too, while the barrier and the prefactor beside them are those of r²SCAN's highest alone. A height over it is from single points at both saddles, as the search left them, with spin tested only at a narrow gap. Relaxed HSE06 takes HSE06's."]}]}, {"charge": "0", "start": {"vacant_O_site_in_the_perfect_film": {"its_metals_(and_how_many_O_each_has)": "Zn at 2.10 Å (4 O), In at 2.10 Å (5 O), In at 2.12 Å (5 O), In at 2.33 Å (6 O)", "Bader_charge_e": -1.31, "electron's_potential_energy_over_the_mean_at_O_eV": -0.1}, "trapped_electrons": {"of_the_highest_filled_level": "In with 4 O has 18% (and gains 0.57 e), In with 4 O has 17% (and gains 0.56 e)", "closest_of_those_metals": "In–In at 2.92 Å, against 3.73 in the perfect film"}}, "search": "14 relaxations at neighbouring places, 15 NEBs and 15 saddles", "ionising": "It can give electrons to the conduction band. In r²SCAN the lowest such way found has its top 0.55 eV over the start. That is only an upper bound, and has no rate, since the band lies well over its true edge at this k-point. That way is lower than any hop that was found at this charge, so in r²SCAN it would probably ionise first.", "hops": [{"hop": "the vacancy moves", "saddles_on_the_way": 2, "film's_change": {"furthest_move": "O by 3.20 Å", "move_over_0.5_Å": "2 O and 3 Zn", "bonds_broken": "3 In–O and 3 Zn–O", "bonds_made": "4 In–O and 2 Zn–O"}, "saddle": {"its_unstable_mode_moves_most": "O", "moving_O's_metals": "Zn at 1.89 Å (4 O), In at 2.16 Å (5 O)", "atoms_within_3.5_Å_of_the_moving_O_xyz": "O 0.00 0.00 0.00; Zn -0.65 0.75 1.61; In -1.45 -0.51 -1.51; O -1.02 1.66 -1.90; In 1.15 1.91 -1.87; O -0.77 -0.78 2.85; O -0.07 -1.66 -2.68; In -1.97 -2.06 1.36; In 0.64 -2.92 -1.16; O -2.56 1.46 1.42; O 2.52 -1.94 -1.39", "imaginary_wavenumber_cm⁻¹": 192}, "end": {"trapped_electrons": {"of_the_highest_filled_level": "Zn with 3 O has 22% (and gains 0.48 e), In with 4 O has 17% (and gains 0.54 e)", "closest_of_those_metals": "Zn–In at 2.74 Å, against 3.43 in the perfect film"}, "metals_about_the_emptied_site": "In2Zn2"}, "end_over_the_start_eV": {"r²SCAN": -0.1, "HSE06": 0.03, "DD-PBE0": 0.05, "HISS": 0.18, "HSE06, relaxed": 0.02}, "barrier_eV": {"r²SCAN": 1.86, "HSE06": 2.21, "DD-PBE0": 2.31, "HISS": 2.82, "HSE06, relaxed": 2.17}, "barrier's_range_across_methods": {"eV": 0.96, "percent_of_their_mean": 42}, "zero-point_change_eV": -0.1, "rates": {"100 °C": {"prefactor_THz": 14000.0, "log10_of_the_rate_per_second": {"DD-PBE0": -15.0}}, "250 °C": {"prefactor_THz": 10000.0, "log10_of_the_rate_per_second": {"DD-PBE0": -6.2}}, "400 °C": {"prefactor_THz": 8700.0, "log10_of_the_rate_per_second": {"DD-PBE0": -1.3}}}, "notes": ["At the saddle, in r²SCAN, HSE06, HISS and relaxed HSE06, the highest filled level lies over the conduction edge or within 0.3 eV of it, so in a larger cell the band may take its electrons.", "At the saddle, in HISS, two electrons are unpaired, though the structure was found without spin.", "At the saddle, the program warns of gap_may_close in HISS.", "At the end, in r²SCAN, the highest filled level lies over the conduction edge or within 0.3 eV of it, so in a larger cell the band may take its electrons.", "Its prefactor is unusually large, as the modes are much softer at the saddle. The harmonic rate may be too high, or another of its saddles may limit it."]}]}], "note_on_the_runs": "A run of rough relaxations has up to four, with the time of all and the steps of the longest.", "run_times": ["rough r²SCAN relaxations of a search, in our DFT code, 8 runs (167 atoms): 100 to 450 s each on 8 vCPUs (AMD EPYC, Intel Xeon).", "rough r²SCAN bands, with their saddles and descents, in our DFT code, 45 runs (167 atoms): 82 to 1,557 s each on 8 vCPUs (AMD EPYC, Intel Xeon).", "r²SCAN saddle search and single point, in our DFT code, 5 runs (167 atoms): 202 to 951 s each on 8 vCPUs (AMD EPYC, Intel Xeon).", "single points in HSE06, DD-PBE0, HISS, with the search for lower states, in our DFT code, 6 runs (167 atoms): 37 to 47 s each on one H200.", "HSE06 saddle search and single point, in our DFT code, 2 runs (167 atoms): 27 to 34 s each on one H200.", "r²SCAN relaxation and single point, in our DFT code, 4 runs (167 atoms): 178 to 448 s each on 8 vCPUs (AMD EPYC, Intel Xeon).", "HSE06 relaxation and single point, in our DFT code, 3 runs (167 atoms): 19 to 28 s each on one H200.", "the whole cell's rough r²SCAN force constants, by finite differences, in our DFT code, 4 runs (167 atoms): 164 to 180 s each on one H200.", "single points in HSE06, DD-PBE0, HISS, with the search for lower states, in our DFT code, 2 runs (167 atoms): 42 to 264 s each on one H100.", "HSE06 saddle search and single point, in our DFT code (167 atoms): 35 s on one H100.", "HSE06 relaxation and single point, in our DFT code (167 atoms): 22 s on one H100.", "the whole cell's rough r²SCAN force constants, by finite differences, in our DFT code, 2 runs (167 atoms): 190 to 219 s each on one H100.", "single points in r²SCAN, HSE06, DD-PBE0, HISS, with the search for lower states, in our DFT code, 2 runs (167 atoms): 42 to 59 s each on one H100."]}